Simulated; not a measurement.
{"formula": "Rb2MgPo2", "space_group": "Ibam", "property": "band gap", "method": {"name": "HSE06, without phonons or spin–orbit coupling, but for the values that name the coupling", "program": "dft", "known_error": "We have no test against measurement on compounds of Po or At, and in our tests on 56 of Tl, Pb or Bi, HSE06 without spin–orbit coupling missed the measured gap by 0.5 eV on average, and was usually too wide."}, "notes": ["The change that spin–orbit coupling makes to the gap is from HSE06 made self-consistent with it.", "In our tests on 16 gaps under 4 eV, HSE06 with the coupling was 0.2 eV narrower than measured on average, and it can be 1 eV narrower in an ionic crystal.", "Coordinates of k are in the reciprocal axes of the conventional cell.", "The remaining notes are on the crystal's structure and ground state.", "Nearly all the compounds of Po from which the hull is built are copies of like elements' compounds, so a missing competing phase is likelier than usual."], "structure": {"cell": {"a": 7.848, "b": 14.974, "c": 7.284}, "sites": [["Rb", "8j", 0.1732, 0.3566, 0], ["Mg", "4a", 0, 0, 0.25], ["Po", "8j", 0.1982, 0.1084, 0]], "relaxed_in": "r²SCAN+rVV10", "starting_structure": "a guess, made by putting other elements into another crystal's structure, with its cell estimated from like compounds, by learned potentials and a fit to DFT's volumes"}, "values": {"band_gap_eV": 2.21, "gap_type": "indirect", "valence_top_at": "zone-boundary point k = (0, 1, 0)", "conduction_bottom_at": "Γ", "least_direct_gap_eV": 2.39, "least_direct_gap_at": "Γ", "band_gap_with_spin_orbit_eV": 1.65, "gap_type_with_spin_orbit": "direct, or nearly so", "least_direct_gap_with_spin_orbit_eV": 1.65}, "ground_state": {"method": "r²SCAN+rVV10", "program": "dft", "energy_above_hull_meV_per_atom": 0, "band_gap_eV": 1.95, "band_gap_with_spin_orbit_eV": 1.5, "magnetic_order": "none"}, "run_times": {"this_property": ["HSE06 single point with band energies (10 atoms, 32 k-points, bands at 3 k-points): 48 s on 16 vCPUs (Intel Xeon).", "HSE06 single point (10 atoms, 16 k-points): 19 s on 16 vCPUs (Intel Xeon).", "HSE06+SOC single point (10 atoms, 16 k-points): 7.2 min on 16 vCPUs (Intel Xeon).", "Together these used 2.2 vCPU-hours."]}}